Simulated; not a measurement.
{"what": "One Ar atom of 50 eV hits bare MgO(100), along the normal, as an ion from a plasma would", "aimed_at": "a point 0.1 Å from the highest Mg atom", "series": "Other records change one of the energy, the projectile, the angle, the aim and the surface.", "method": "Born–Oppenheimer dynamics on r²SCAN forces from plane-wave PAW DFT in VASP, at a cutoff of 400 eV, with the PAW files Mg_pv, O_GW_new and Ar_GW, the Γ point, Gaussian smearing of 0.08 eV and no dipole correction. Our script moved the atoms by velocity Verlet, with a varying time step. The slab was relaxed in r²SCAN, to forces of 0.03 eV/Å, and starts at rest, with no thermal or zero-point motion. The Ar arrives as a neutral atom with 50 eV far from the surface, and stands for an ion that has been neutralised on its way in. The atoms at the slab's back are on weak springs, with friction and a mass of at least 16 daltons, so that they take up the shock as a deep solid would. Atoms over 4.7 Å to the side of the first contact have a weaker friction, which takes up what would have spread sideways, unless the projectile has touched them or they're off their sites. Spin-polarised states are tried as atoms come loose. They're also tried every 70 steps while a bond is broken. If a trial's state is lower, and the atom or group that gains the moment is loose, that gets the difference back as motion, having been pulled back by too high a state. Otherwise the difference is lost. Whatever comes clear of the slab is taken out of the cell, and its energy is corrected for the rest of its way by calculating it and the slab apart. The run ends 60 fs after the last atom had 1 eV or was on its way out, or at a limit of time or steps. It goes on for up to 510 fs after the hardest collision while a halogen, or a projectile heavier than He, is driven in and most of the energy is potential, since it may then rebound. If a bond has changed, an atom other than H is over 2 Å from its place, or the slab has gained or lost an atom, it's then relaxed with its back held, which is a sudden quench.", "surface": "The slab was cut from the bulk crystal, with 3 planes, of which the lowest is held. Its back is bare and relaxed. For this impact it was thickened by 6.2 Å of its crystal. The cell is Mg₉₆O₉₆, over 141 Å², and 10.5 Å thick. Here only 32 atoms count as its back, and the rest are free.", "known_errors": "This is one trajectory, and no yield or mean. The first collision changes smoothly with the aim and the energy, but what leaves and what damage stays can change wholly with a shift of a few tenths of an Å, as a real surface's vibrations would bring. The surface is undamaged, where one under a plasma is soon disordered. The electrons stay in their ground state, so an ion's neutralisation energy and any heating of the electrons are left out. Along the part of its path that lies no more than 1 Å outside the slab, Lindhard and Scharff's formula puts the projectile's loss to them at 0.1 eV (under 1% of its energy), which is only a rough guide for so slow an atom, and ignores the slab's gap, which should lessen it. The usual cells' sizes and frictions were tested with the learned potential NEP89 and a ZBL repulsion, on 780 impacts of Ar at 25 to 75 eV on 13 surfaces, against cells of about 800 to 1,500 atoms, which for the amorphous ones were wider but no deeper. The projectile's fate was the same in 97%, and the energy that it kept differed by a mean 0.4% of the impact's. Where either cell lost an atom off its top, both lost as many in about 70%. The counts of broken bonds differed by 28% of their mean. This sort of impact hasn't been checked against measurements.", "depths": "Depths count down from the host's top, which is the highest atom of its own elements in the slab at rest, outside any loose molecule, and are negative above that. Bonds are judged by distance.", "first_atoms_near_the_line_of_flight_in_r²SCAN": [{"atom": "Mg", "depth_Å": 0.04, "off_the_line_by_Å": 0.1, "bonded_to": "5 O", "its_shortest_bond_Å": 2.06, "Bader_charge_e": 1.73}, {"atom": "O", "depth_Å": 2.11, "off_the_line_by_Å": 0.09, "bonded_to": "6 Mg", "its_shortest_bond_Å": 2.06, "Bader_charge_e": -1.73}, {"atom": "Mg", "depth_Å": 4.2, "off_the_line_by_Å": 0.1, "bonded_to": "6 O", "its_shortest_bond_Å": 2.09, "Bader_charge_e": 1.73}, {"atom": "O", "depth_Å": 6.3, "off_the_line_by_Å": 0.09, "bonded_to": "6 Mg", "its_shortest_bond_Å": 2.09, "Bader_charge_e": -1.73}], "outcome_in_r²SCAN": "The Ar is reflected, and keeps 3.07 eV (6.1% of its energy). Nothing else leaves within 326 fs. No bond is left broken or new.", "the_trajectory_in_r²SCAN": {"fs": 326, "steps": 165, "the_projectile's_greatest_depth_Å": -0.6, "its_closest_approaches_Å": {"Mg": 1.35, "O": 2.21}, "what_came_clear": [{"what": "Ar", "through": "the top", "clear_after_fs": 207, "kinetic_energy_far_away_eV": 3.07, "degrees_from_the_normal": 4, "turned_by_degrees": 176, "cost_of_the_rest_of_its_way_when_taken_out_eV": 0.01}], "greatest_kinetic_energy_of_one_of_the_slab's_atoms_eV": {"Mg": {"in_the_trajectory": 29.97, "from_a_head-on_collision_of_two_free_atoms": 47.04}, "O": {"in_the_trajectory": 25.93, "from_a_head-on_collision_of_two_free_atoms": 40.84}}, "where_the_energy_is_at_the_end_eV": {"the_motion_of_all_that_left": 3.07, "the_motion_of_all_that_stayed": 11.93, "potential_energy": 11.61, "taken_up_by_friction": 24.34, "lost_by_the_total's_error": -0.94}, "some_steps": {"columns": ["fs", "the projectile's depth, Å", "its kinetic energy, eV", "its nearest atom, Å", "the slab's kinetic energy, eV", "the potential energy, eV"], "rows": [[0.8, -4.02, 50.03, "Mg 4.06", 0.0, -0.03], [5.0, -3.37, 50.07, "Mg 3.41", 0.0, -0.05], [9.2, -2.72, 50.03, "Mg 2.76", 0.0, 0.0], [13.4, -2.07, 49.13, "Mg 2.11", 0.0, 0.91], [17.7, -1.43, 38.2, "Mg 1.51", 0.94, 10.84], [20.8, -1.08, 15.59, "Mg 1.35", 12.97, 21.69], [28.0, -0.76, 1.29, "Mg 1.99", 26.54, 22.29], [69.4, -0.81, 0.65, "Mg 2.42", 16.49, 28.3], [112.9, -2.07, 2.67, "Mg 2.74", 19.01, 18.61], [148.3, -3.4, 3.17, "Mg 2.68", 17.18, 15.98], [165.2, -4.07, 3.18, "Mg 3.00", 13.21, 18.92], [200.7, -5.44, 3.09, "Mg 4.21", 12.48, 17.55], [242.7, null, null, null, 14.51, 13.22], [325.7, null, null, null, 11.92, 11.61]]}}, "the_hardest_collision": {"about": "The step with the greatest force on the projectile, before anything had left. Its potential energy counts from the slab at rest and the projectile far away, and is a single point in each method on r²SCAN's structures.", "fs": 20.8, "depth_Å": -1.08, "nearest_atom": "Mg", "distance_Å": 1.35, "r²SCAN_force_eV_per_Å": 80.4, "the_projectile's_kinetic_energy_eV": 15.59, "potential_energy_eV": {"r²SCAN": 21.69, "r²SCAN+rVV10": 21.52, "PBEsol": 20.87, "RPBE": 22.26}, "the_methods'_spread": "1.39 eV, which is 3% of the impact's energy"}, "starting_structure": {"about": "36 atoms at and beneath the first contact, relaxed in r²SCAN. All places are in Cartesian Å, with x and y from the aim, and z from the host's top. The line of flight crosses x = y = 0 at z = -0.04.", "cell": [[11.866, 0.0, 0.0], [0.0, 11.866, 0.0], [0.0, 0.0, 24.5]], "r²SCAN_gap_on_these_k-points_eV": 4.3, "atoms": ["O 1.40 1.46 0.00", "O 1.40 -1.51 0.00", "O -1.57 1.46 0.00", "O -1.57 -1.51 0.00", "O 4.37 1.46 0.00", "O 4.37 -1.51 0.00", "O 1.40 4.42 0.00", "O 1.40 -4.48 0.00", "O -1.57 4.42 0.00", "O -1.57 -4.48 0.00", "Mg -0.09 -0.03 -0.04", "Mg 2.87 -0.03 -0.04", "Mg -0.09 2.93 -0.04", "Mg -0.09 -3.00 -0.04", "Mg -3.06 -0.03 -0.04", "Mg 2.87 2.93 -0.04", "Mg 2.87 -3.00 -0.04", "Mg -3.06 2.93 -0.04", "Mg -3.06 -3.00 -0.04", "Mg 1.39 1.45 -2.10", "Mg 1.39 -1.52 -2.10", "Mg -1.57 1.45 -2.10", "Mg -1.57 -1.52 -2.10", "O -0.09 -0.03 -2.11", "O 2.88 -0.03 -2.11", "O -0.09 2.94 -2.11", "O -0.09 -3.00 -2.11", "O -3.05 -0.03 -2.11", "O 2.88 2.94 -2.11", "O 2.88 -3.00 -2.11", "O -3.05 2.94 -2.11", "Mg -0.09 -0.03 -4.20", "O 1.40 1.46 -4.19", "O 1.40 -1.51 -4.19", "O -1.57 1.46 -4.19", "O -1.57 -1.51 -4.19"]}, "run_times": ["r²SCAN relaxation in VASP (192 atoms): 1,976 s on 32 vCPUs (AMD EPYC).", "single points of a free atom or molecule in VASP, in several spin states (r²SCAN) (1 atoms): 32 s on 16 vCPUs (AMD EPYC).", "a leg of a r²SCAN trajectory in VASP, 4 runs (193 atoms): 6,591 to 9,066 s each on 32 vCPUs (AMD EPYC).", "single points in VASP (r²SCAN, r²SCAN+rVV10, PBEsol, RPBE), 2 runs (192 to 193 atoms): 692 to 778 s each on 32 vCPUs (AMD EPYC, Intel Xeon).", "single points of a free atom or molecule in VASP, in several spin states (r²SCAN, r²SCAN+rVV10, PBEsol, RPBE) (1 atoms): 54 s on 16 vCPUs (AMD EPYC).", "r²SCAN single point in VASP, with Bader's charges by critic2 (192 atoms): 339 s on 32 vCPUs (AMD EPYC)."]}